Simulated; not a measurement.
{"material": "Im-3m Cs(100) on Fm-3m LaP(100)", "family": "metals on semiconductors and insulators", "design": {"substrate": "LaP", "film": "Cs", "fit": 1}, "method": "One abrupt interface between two stoichiometric slabs in vacuum, at 0 K, with the film strained to the substrate. Indices are on the axes of each space group's standard setting. Each crystal was relaxed beforehand in r²SCAN+rVV10 in VASP. The learned potential PET-MAD ranked its faces and endings, and with D3 chose the arrangement, and but for magnetic metals and some other magnets set the film's thinning and inner displacements and each slab's far face, which DFT holds as they are. r²SCAN+rVV10 in our DFT code (PAW, 480 eV, dipole correction) relaxed up to 6 Å on each side of the interface, and the same atoms of each slab alone, for up to three pairs of endings. The values are those of the pair with the highest work of separation less the cost of its two cuts, which is the potential's less what the bare slabs gain in DFT. Band edges are those of the unstrained bulk crystals in HSE06, plus any spin–orbit shift from r²SCAN in VASP, lined up by the atoms' potentials in each slab's middle, and followed to the interface along any field there.", "check_against_measurements": {"summary": "The barriers were compared with published measurements on 249 pairs, whatever face was measured and with a pair's two barriers related by its measured gap, and were 0.45 eV off for electrons and 0.53 for holes (root mean square), with the largest misses on wide gaps. Their differences between two substrates under one metal beat predicting none, though for electrons only narrowly without the gaps of over 5 eV, but those between two metals on one substrate didn't: they were 0.44 eV off against 0.38, though 70% of those measured at 0.2 eV or more had the right sign. The works were compared with those of 62 pairs, mostly from liquid drops on ceramics or glass and then raised by 28% (the median by which the solid metals' calculated surface energies exceed their liquids' measured surface tensions), and were 0.76 J/m² too high on average, most of all on nitrides, SiC and diamond, and their differences were worse than predicting none (1.04 against 0.54 J/m²). The dipole is unchecked. Where two metals' barriers were calculated to differ by 0.65 eV or more, the measured difference was typically a third of that, so a ranking of metals is the calculation's, and may not hold in real contacts. The 25 electron barriers that were calculated at 0.6 eV or less, with 1.5 eV or more for holes, were 0.5 eV too low on average. About a fifth of the library was added after this comparison: most of its magnets, ordered alloys and semimetals, every crystal of over 24 atoms, and those with Pr, Nd or a noble gas. Eleven electron barriers with those metals, seven of them Cr's, were then 0.77 eV off, or 0.43 without Cr on BN, which was 2.2 eV too low. Three more were stopped unfinished.", "properties": {"electron barrier": {"bar": "missed, with an error in a change of substrate of 0.63 eV, against a bar of 0.40 and 1.31 for predicting no change", "least_change_taken_as_resolved": "0.65 eV"}, "hole barrier": {"bar": "missed, with an error in a change of substrate of 0.80 eV, against a bar of 0.40 and 1.71 for predicting no change", "least_change_taken_as_resolved": "0.8 eV"}}, "failed": {"a barrier's change between two metals on one substrate": "an error of 0.44 eV, against a bar of 0.40 and 0.38 for predicting no change", "work of separation": "an error in a change of 1.04 J/m², against a bar of 0.45 and 0.54 for predicting no change"}}, "known_limit": "Against measurements of liquid metals on crystals with a gap, this method's works of separation did worse than predicting no change. They are those of ideal, clean faces, and can be many times the measured ones, above all on diamond, SiC and nitrides. Our DFT code often warns that a k-mesh, which is shifted off Γ, lacks the crystal's symmetry. For 107 bulk crystals with that warning, the HSE06 gaps were within 0.1 eV of VASP's. Its effect on the slabs is untested.", "warnings": ["Nothing tests how far the two crystals would react in time, or whether this interface could be grown. Other faces, endings or oxygen contents can give very different values."], "caution": "Some of these results are doubtful; see the notes after them.", "substrate": {"formula": "LaP", "space_group": "Fm-3m", "lattice_lengths_A": [6.05, 6.05, 6.05], "face": "(100)", "cells_in_the_ending": 1, "outer_planes_before_relaxing": "LaP, LaP at 3.0 Å", "on_the_relaxed_bare_face": "each element's outermost atom lies at a depth of 0.0 Å for P and 0.0 Å for La", "hse06_gap_eV": 0.07, "r2scan_rvv10_gap_without_spin_orbit_coupling_eV": 0.05, "spin_orbit_coupling_included": true, "bare_ionisation_energy_eV": 3.98, "bare_electron_affinity_eV": 3.91}, "film": {"formula": "Cs", "space_group": "Im-3m", "lattice_lengths_A": [6.161, 6.161, 6.161], "face": "(100)", "cells_in_the_ending": 1, "outer_planes_before_relaxing": "Cs, Cs at 3.1 Å", "note": "The lattice lengths are the unstrained crystal's, and the bare levels the strained film's.", "bare_work_function_eV": 2.07}, "fit": "1 cell of Cs(100) on 2 of LaP(100), with [010] along [001], in 36.6 Å² and 36 atoms; the film is strained by −1.8% and −1.8% in the plane and +0.4% along its normal", "values": {"electron_barrier_eV": -0.46, "hole_barrier_eV": 0.53, "work_of_separation_J_per_m2": 0.42, "shortest_distance_across_A": 3.77, "interface_dipole_eV": -1.38}, "standard_errors": {"electron_barrier_eV": 0.46, "hole_barrier_eV": 0.46, "interface_dipole_eV": 0.46}, "definitions": {"electron_barrier_eV": "The substrate's conduction edge less the Fermi level.", "hole_barrier_eV": "The Fermi level less the substrate's valence edge.", "work_of_separation_J_per_m2": "The energy to part the interface into two relaxed slabs, with the film still strained.", "shortest_distance_across_A": "The shortest distance between an atom of the substrate and one of the film.", "interface_dipole_eV": "How far joining raises the film's levels against the substrate's, from where a common vacuum level puts them.", "standard_errors": "Rough allowances for tied endings, a field in a slab, charge in r²SCAN's bands or a semimetal's gap on the k-mesh. They aren't statistical, and leave out the method's own error."}, "search": ["the learned potential PET-MAD, with D3's dispersion, relaxed 32 placings, and has a work of separation of 0.38 J/m² for this one", "LaP ends, before relaxing and in one cell of its face, in LaP, LaP at 3.0 Å"], "other_endings": [], "bonding": "shortest distance across 3.77 Å (Cs–P, the film's atom first); contacts within 1.17 times their covalent radii and 0.7 Å of both atoms' shortest: Cs–P 5.5 per nm² at 3.77–3.78 Å, Cs–La 5.5 per nm² at 3.83–4.16 Å", "structure": {"cell_A": [[4.278, 4.278, 0.0], [-4.278, 4.278, 0.0], [0.0, 0.0, 48.0]], "symbols": "La P La P La P La P La P La P La P La P La P La P La P La P La P La P La P La P Cs Cs Cs Cs", "substrate_atoms": 32, "positions_from_the_learned_potential_A": [[2.14, 2.15, 7.3], [-0.0, 0.01, 7.25], [0.0, 0.01, 10.24], [2.13, 2.14, 10.21], [2.14, 2.14, 13.22], [0.0, 0.0, 13.22], [0.0, 0.0, 16.25], [2.14, 2.14, 16.25], [2.14, 2.14, 19.27], [0.0, 0.0, 19.27], [0.0, 0.0, 22.3], [2.14, 2.14, 22.3], [-2.13, 6.41, 25.26], [-0.0, 0.0, 25.31], [0.01, 0.02, 28.15], [-2.1, 6.41, 28.42], [-2.14, 2.15, 7.3], [-0.0, 4.29, 7.25], [0.0, 4.29, 10.24], [2.13, 6.42, 10.21], [-2.14, 2.14, 13.22], [0.0, 4.28, 13.22], [0.0, 4.28, 16.25], [-2.14, 2.14, 16.25], [-2.14, 2.14, 19.27], [0.0, 4.28, 19.27], [0.0, 4.28, 22.3], [-2.14, 2.14, 22.3], [2.13, 6.41, 25.26], [-0.0, 4.26, 25.28], [0.01, 4.23, 28.09], [2.09, 6.41, 28.42], [0.03, 1.65, 40.75], [0.01, 5.91, 37.55], [0.02, 1.66, 34.58], [0.01, 5.97, 31.48]], "relaxed_positions_A": [[2.14, 2.15, 7.3], [-0.0, 0.01, 7.25], [0.0, 0.01, 10.24], [2.13, 2.14, 10.21], [2.14, 2.14, 13.22], [0.0, 0.0, 13.22], [0.0, 0.0, 16.25], [2.14, 2.14, 16.25], [2.14, 2.14, 19.27], [0.0, 0.0, 19.27], [0.0, 0.0, 22.3], [2.14, 2.14, 22.3], [-2.13, 6.41, 25.29], [0.0, -0.0, 25.35], [0.0, 0.01, 28.22], [-2.1, 6.4, 28.42], [-2.14, 2.15, 7.3], [-0.0, 4.29, 7.25], [0.0, 4.29, 10.24], [2.13, 6.42, 10.21], [-2.14, 2.14, 13.22], [0.0, 4.28, 13.22], [0.0, 4.28, 16.25], [-2.14, 2.14, 16.25], [-2.14, 2.14, 19.27], [0.0, 4.28, 19.27], [0.0, 4.28, 22.3], [-2.14, 2.14, 22.3], [2.13, 6.41, 25.29], [0.0, 4.26, 25.33], [0.0, 4.22, 28.17], [2.1, 6.4, 28.41], [0.04, 1.68, 40.81], [0.01, 5.94, 37.61], [0.02, 1.72, 34.55], [0.01, 6.06, 31.53]], "largest_force_eV_per_A": 0.024}, "notes_on_the_results": {"warnings": ["r²SCAN all but closes LaP's gap, so its edges are less sure.", "The Fermi level has reached r²SCAN's own conduction band, whose carriers hold it back, so the barriers are less sure. The edges are read just behind the relaxed atoms.", "A negative barrier's size isn't reliable, since the edges were corrected after the charge had settled, and the k-mesh misses the band's extremum. It means that there is little or no barrier, and that the other is about the gap."]}, "run_times": ["structure search with the learned potential PET-MAD and D3 (36 atoms): 84 s on 16 vCPUs (AMD EPYC).", "r²SCAN+rVV10 potentials and edges of a bulk crystal in our DFT code (2 atoms): 5 s on 16 vCPUs (AMD EPYC).", "HSE06 band edges of a bulk crystal in our DFT code (2 atoms): 6 s on 16 vCPUs (AMD EPYC).", "r²SCAN+rVV10 relaxation of a slab in our DFT code, 2 runs (32 to 36 atoms): 68 to 323 s each on 16 vCPUs (Intel Xeon).", "r²SCAN+rVV10 single point of a slab in our DFT code, 2 runs (32 to 36 atoms): 35 to 92 s each on 16 vCPUs (AMD EPYC).", "r²SCAN+rVV10 relaxation of a slab in our DFT code (4 atoms): 32 s on 16 vCPUs (AMD EPYC).", "r²SCAN+rVV10 single point of a slab in our DFT code (4 atoms): 23 s on 16 vCPUs (Intel Xeon)."]}